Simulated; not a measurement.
{"formula": "Hf3Mn3Ge2Si", "space_group": "P-62m", "property": "plasma frequency and Fermi velocity", "method": {"name": "r²SCAN", "program": "The DFT code and BoltzTraP2 26.3.1", "known_error": "In our tests on 28 metals, its plasma frequencies missed the measured ones by 13% in the median and were mostly too high, most of all in the magnets Fe and FeSn, at 1.7 and 2.6 times the measured."}, "notes": ["BoltzTraP2 interpolated the bands from 140 irreducible k-points. The sums over the Fermi surface are at 300 K, without spin–orbit coupling. The plasma frequency is Drude's, unscreened. All electrons are taken to have one mean free path λ, which isn't calculated. Correlations that make electrons heavier are left out.", "These are the figures of the magnetic order that is given, and can change much with that order.", "The remaining notes are on the crystal's structure and ground state.", "r²SCAN can give a metal moments that are too large, or that the real one lacks, and can choose the wrong order.", "r²SCAN's large moments on Mn made several metals' volumes over 5% too large in our tests."], "structure": {"cell": {"a": 6.687, "c": 3.762}, "sites": [["Hf", "3f", 0.41, 0, 0], ["Mn", "3g", 0.7613, 0, 0.5], ["Ge", "2d", "1/3", "2/3", 0.5], ["Si", "1a", 0, 0, 0]], "relaxed_in": "r²SCAN", "starting_structure": "a guess, made by putting other elements into another crystal's structure, and relaxing or resizing it with learned potentials"}, "values": {"plasma_frequency_eV": 2.13, "rms_fermi_velocity_1e5_m_per_s": 2.74, "resistivity_times_mean_free_path_1e-16_ohm_m2": 34.9, "lowest_plasma_frequency_eV": 1.53, "highest_plasma_frequency_eV": 2.99, "resistivity_times_mean_free_path_along_best_axis_1e-16_ohm_m2": 19.4, "resistivity_times_mean_free_path_along_worst_axis_1e-16_ohm_m2": 58.1, "spin_polarisation_of_current_percent": 27}, "ground_state": {"method": "r²SCAN", "program": "dft", "energy_above_hull_meV_per_atom": 0, "magnetic_order": "ferromagnetic"}, "notes_on_the_results": {"notes": ["The plasma frequency is 1.53 eV in the ab plane and 2.99 along c, with a root mean square of 2.13.", "The resistivity times λ is 58.1 × 10⁻¹⁶ Ω m² in the ab plane and 19.4 along c, with a harmonic mean of 34.9.", "The mean plasma frequency is 1.70 eV for the majority spin and 1.29 eV for the minority spin, which add in squares. In these sums the two spins have 0.30 and 0.08 states per eV and atom, with root-mean-square velocities of 2.44 and 3.69 × 10⁵ m/s. With one relaxation time, the current's spin polarisation is 27%, in favour of the majority spin."]}, "run_times": {"this_property": ["r²SCAN single point with band energies, 3 runs (9 atoms, 832 k-points, spin-polarised): from 18 s (bands at 56 k-points) to 48 s (bands at 320 k-points) on 16 vCPUs (AMD EPYC), summing to 96 s.", "BoltzTraP2, band interpolation and Boltzmann transport, 2 runs (9 atoms, 11 bands): 5 s (56 irreducible k-points) and 6 s (140 irreducible k-points) on 4 vCPUs (AMD EPYC).", "Together these used 26 vCPU-minutes."]}}